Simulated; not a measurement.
{"material": "Fm-3m Na₂O(111) on Pnnm InS(010)", "family": "junctions of semiconductors and insulators", "design": {"substrate": "InS", "film": "Na2O", "fit": 1}, "method": "One abrupt interface between two stoichiometric slabs in vacuum, at 0 K, with the film strained to the substrate. Indices are on the axes of each space group's standard setting. Each crystal was relaxed beforehand in r²SCAN+rVV10 in VASP. The learned potential PET-MAD ranked its faces and endings, and with D3 chose the arrangement, and but for magnetic metals and some other magnets set the film's thinning and inner displacements and each slab's far face, which DFT holds as they are. r²SCAN+rVV10 in our DFT code (PAW, 480 eV, dipole correction) relaxed up to 6 Å on each side of the interface, and the same atoms of each slab alone, for up to three pairs of endings. The values are those of the pair with the highest work of separation less the cost of its two cuts, which is the potential's less what the bare slabs gain in DFT. Band edges are those of the unstrained bulk crystals in HSE06, plus any spin–orbit shift from r²SCAN in VASP, lined up by the atoms' potentials in each slab's middle, and followed to the interface along any field there.", "check_against_measurements": {"summary": "The valence offsets were compared with published measurements on 103 pairs, whatever face was measured, and the conduction offsets on 40, many of them derived from measured gaps. They were 0.91 and 0.93 eV off (root mean square). Half of the valence offsets were within 0.38 eV, but 19 missed by over 1 eV, and the worst by 3.9 eV. Sorted afterwards, those with a face that is said to be made neutral by a partly filled plane, or with a warning of a field, did no better than predicting no change, and those with a gap of over 6 eV were about 1.2 eV off. The work and the dipole are unchecked. About a fifth of the library was added after this comparison: most of its magnets, ordered alloys and semimetals, every crystal of over 24 atoms, and those with Pr, Nd or a noble gas.", "properties": {"valence offset": {"bar": "missed, with a mean error in a change of 0.92 eV, against a bar of 0.35 and 1.76 for predicting no change", "least_change_taken_as_resolved": "0.95 eV"}, "conduction offset": {"bar": "missed, with a mean error in a change of 0.70 eV, against a bar of 0.35 and 1.42 for predicting no change", "least_change_taken_as_resolved": "0.95 eV"}}}, "known_limit": "Our DFT code often warns that a k-mesh, which is shifted off Γ, lacks the crystal's symmetry. For 107 bulk crystals with that warning, the HSE06 gaps were within 0.1 eV of VASP's. Its effect on the slabs is untested.", "warnings": ["Nothing tests how far the two crystals would react in time, or whether this interface could be grown. Other faces, endings or oxygen contents can give very different values."], "caution": "Some of these results are doubtful; see the notes after them.", "substrate": {"formula": "InS", "space_group": "Pnnm", "lattice_lengths_A": [4.488, 10.7, 3.954], "face": "(010)", "cells_in_the_ending": 1, "outer_planes_before_relaxing": "S, In at 0.4 Å, In at 2.9 Å", "on_the_relaxed_bare_face": "each element's outermost atom lies at a depth of 0.0 Å for S and 1.0 Å for In", "hse06_gap_eV": 1.89, "r2scan_rvv10_gap_without_spin_orbit_coupling_eV": 1.48, "spin_orbit_coupling_included": true, "bare_ionisation_energy_eV": 6.9, "bare_electron_affinity_eV": 5.01}, "film": {"formula": "Na2O", "space_group": "Fm-3m", "lattice_lengths_A": [5.461, 5.461, 5.461], "face": "(111)", "cells_in_the_ending": 1, "outer_planes_before_relaxing": "Na, O at 0.8 Å, Na at 1.6 Å", "on_the_relaxed_bare_face": "each element's outermost atom lies at a depth of 0.0 Å for Na and 0.8 Å for O", "note": "The lattice lengths are the unstrained crystal's, and the bare levels the strained film's.", "hse06_gap_eV": 3.59, "r2scan_rvv10_gap_without_spin_orbit_coupling_eV": 2.64, "spin_orbit_coupling_included": false, "bare_ionisation_energy_eV": 4.07, "bare_electron_affinity_eV": 0.48}, "fit": "4 cells of Na₂O(111) on 3 of InS(010), with [10-1] along [001], in 53.2 Å² and 132 atoms; the film is strained by +2.4% and +0.7% in the plane and −0.9% along its normal", "values": {"valence_offset_eV": 0.84, "conduction_offset_eV": 2.54, "work_of_separation_J_per_m2": 0.36, "shortest_distance_across_A": 2.94, "interface_dipole_eV": -1.99, "alignment": "staggered (type II), with the lower conduction edge in InS and the higher valence edge in Na₂O"}, "standard_errors": {}, "definitions": {"valence_offset_eV": "The film's valence edge less the substrate's.", "conduction_offset_eV": "The film's conduction edge less the substrate's.", "work_of_separation_J_per_m2": "The energy to part the interface into two relaxed slabs, with the film still strained.", "shortest_distance_across_A": "The shortest distance between an atom of the substrate and one of the film.", "interface_dipole_eV": "How far joining raises the film's levels against the substrate's, from where a common vacuum level puts them."}, "search": ["the learned potential PET-MAD, with D3's dispersion, relaxed 32 placings, and has a work of separation of 0.64 J/m² for this one", "InS ends, before relaxing and in one cell of its face, in S, In at 0.4 Å, In at 2.9 Å", "Na₂O ends, before relaxing and in one cell of its face, in Na, O at 0.8 Å, Na at 1.6 Å"], "other_endings": [], "bonding": "shortest distance across 2.94 Å (Na–S, the film's atom first); contacts within 1.17 times their covalent radii and 0.7 Å of both atoms' shortest: Na–S 11.3 per nm² at 2.94–3.13 Å", "structure": {"cell_A": [[3.954, 0.0, 0.0], [0.0, 13.463, 0.0], [0.0, 0.0, 60.48]], "symbols": "S In In S S In In S S In In S S In In S S In In S S In In S S In In S S In In S S In In S S In In S S In In S S In In S S In In S S In In S S In In S Na O Na Na O Na Na O Na Na O Na Na O Na Na O Na Na O Na Na O Na Na O Na Na O Na Na O Na Na O Na Na O Na Na O Na Na O Na Na O Na Na O Na Na O Na Na O Na Na O Na Na O Na Na O Na Na O Na Na O Na", "substrate_atoms": 60, "positions_from_the_learned_potential_A": [[1.96, 1.84, 7.56], [3.94, 0.79, 8.54], [0.0, 3.92, 10.97], [1.98, 2.33, 11.31], [0.0, 0.08, 13.4], [1.98, 1.68, 13.76], [1.98, 2.8, 16.32], [0.0, 4.4, 16.68], [1.98, 2.16, 18.75], [0.0, 0.56, 19.11], [0.0, 3.93, 21.67], [1.98, 2.33, 22.03], [0.0, 0.08, 24.1], [1.98, 1.68, 24.46], [1.98, 2.8, 27.02], [0.0, 4.4, 27.38], [1.92, 2.2, 29.44], [3.9, 0.55, 29.81], [0.88, 4.13, 32.41], [2.86, 2.95, 33.45], [1.96, 6.33, 7.56], [3.94, 5.27, 8.54], [0.0, 8.41, 10.97], [1.98, 6.82, 11.31], [0.0, 4.57, 13.4], [1.98, 6.17, 13.76], [1.98, 7.29, 16.32], [0.0, 8.89, 16.68], [1.98, 6.65, 18.75], [0.0, 5.05, 19.11], [0.0, 8.42, 21.67], [1.98, 6.82, 22.03], [0.0, 4.57, 24.1], [1.98, 6.17, 24.46], [1.98, 7.29, 27.02], [0.0, 8.89, 27.38], [2.15, 6.41, 29.52], [0.2, 4.68, 29.8], [3.03, 7.65, 31.72], [1.07, 6.7, 33.08], [1.96, 10.81, 7.56], [3.94, 9.76, 8.54], [0.0, 12.9, 10.97], [1.98, 11.3, 11.31], [0.0, 9.06, 13.4], [1.98, 10.66, 13.76], [1.98, 11.78, 16.32], [0.0, 13.38, 16.68], [1.98, 11.13, 18.75], [0.0, 9.54, 19.11], [0.0, 12.9, 21.67], [1.98, 11.3, 22.03], [0.0, 9.06, 24.1], [1.98, 10.66, 24.46], [1.98, 11.78, 27.02], [0.0, 13.38, 27.38], [1.88, 11.2, 29.55], [3.86, 9.62, 29.84], [3.26, 0.38, 32.51], [1.29, 12.94, 33.65], [3.1, 7.28, 52.92], [1.13, 8.41, 52.12], [3.11, 9.53, 51.32], [1.13, 8.42, 49.75], [3.11, 9.54, 48.99], [3.1, 7.3, 48.21], [3.1, 9.55, 46.64], [3.1, 7.3, 45.87], [1.13, 8.42, 45.09], [3.1, 7.3, 43.52], [1.13, 8.42, 42.74], [3.1, 9.55, 41.96], [1.13, 8.44, 40.38], [3.1, 9.56, 39.66], [3.1, 7.32, 38.84], [3.11, 9.57, 37.26], [3.09, 7.34, 36.52], [1.13, 8.46, 35.6], [1.13, 10.65, 52.92], [3.1, 11.77, 52.12], [1.13, 12.9, 51.32], [3.1, 11.79, 49.75], [1.13, 12.91, 48.99], [1.13, 10.67, 48.21], [1.13, 12.91, 46.64], [1.13, 10.67, 45.87], [3.1, 11.79, 45.09], [1.13, 10.67, 43.52], [3.1, 11.79, 42.74], [1.13, 12.91, 41.96], [3.11, 11.81, 40.39], [1.14, 12.92, 39.66], [1.12, 10.69, 38.85], [1.16, 12.93, 37.22], [1.13, 10.65, 36.57], [3.14, 11.82, 35.61], [3.1, 0.55, 52.92], [1.13, 1.68, 52.12], [3.11, 2.8, 51.32], [1.13, 1.69, 49.75], [3.11, 2.81, 48.99], [3.1, 0.57, 48.21], [3.1, 2.82, 46.64], [3.1, 0.57, 45.87], [1.13, 1.69, 45.09], [3.1, 0.57, 43.52], [1.13, 1.69, 42.74], [3.1, 2.81, 41.96], [1.13, 1.72, 40.38], [3.1, 2.84, 39.64], [3.12, 0.59, 38.85], [3.11, 2.86, 37.19], [3.14, 0.61, 36.59], [1.15, 1.69, 35.61], [1.13, 3.92, 52.92], [3.1, 5.04, 52.12], [1.13, 6.16, 51.32], [3.1, 5.06, 49.75], [1.13, 6.18, 48.99], [1.13, 3.94, 48.21], [1.13, 6.18, 46.64], [1.13, 3.94, 45.87], [3.1, 5.06, 45.09], [1.13, 3.94, 43.52], [3.1, 5.06, 42.74], [1.13, 6.18, 41.96], [3.1, 5.08, 40.37], [1.12, 6.2, 39.64], [1.13, 3.96, 38.82], [1.11, 6.23, 37.23], [1.11, 4.01, 36.52], [3.07, 5.13, 35.61]], "relaxed_positions_A": [[1.96, 1.84, 7.56], [3.94, 0.79, 8.54], [0.0, 3.92, 10.97], [1.98, 2.33, 11.31], [0.0, 0.08, 13.4], [1.98, 1.68, 13.76], [1.98, 2.8, 16.32], [0.0, 4.4, 16.68], [1.98, 2.16, 18.75], [0.0, 0.56, 19.11], [0.0, 3.93, 21.67], [1.98, 2.33, 22.03], [0.0, 0.08, 24.1], [1.98, 1.68, 24.46], [1.98, 2.8, 27.02], [0.0, 4.4, 27.38], [1.92, 2.2, 29.43], [3.89, 0.54, 29.83], [0.83, 4.12, 32.45], [2.81, 2.91, 33.43], [1.96, 6.33, 7.56], [3.94, 5.27, 8.54], [0.0, 8.41, 10.97], [1.98, 6.82, 11.31], [0.0, 4.57, 13.4], [1.98, 6.17, 13.76], [1.98, 7.29, 16.32], [0.0, 8.89, 16.68], [1.98, 6.65, 18.75], [0.0, 5.05, 19.11], [0.0, 8.42, 21.67], [1.98, 6.82, 22.03], [0.0, 4.57, 24.1], [1.98, 6.17, 24.46], [1.98, 7.29, 27.02], [0.0, 8.89, 27.38], [2.1, 6.43, 29.48], [0.16, 4.69, 29.82], [3.0, 7.67, 31.76], [1.04, 6.66, 33.12], [1.96, 10.81, 7.56], [3.94, 9.76, 8.54], [0.0, 12.9, 10.97], [1.98, 11.3, 11.31], [0.0, 9.06, 13.4], [1.98, 10.66, 13.76], [1.98, 11.78, 16.32], [0.0, 13.38, 16.68], [1.98, 11.13, 18.75], [0.0, 9.54, 19.11], [0.0, 12.9, 21.67], [1.98, 11.3, 22.03], [0.0, 9.06, 24.1], [1.98, 10.66, 24.46], [1.98, 11.78, 27.02], [0.0, 13.38, 27.38], [1.92, 11.21, 29.52], [3.91, 9.61, 29.85], [3.25, 0.36, 32.53], [1.29, 12.86, 33.62], [3.1, 7.28, 52.95], [1.13, 8.41, 52.15], [3.11, 9.53, 51.36], [1.13, 8.42, 49.78], [3.11, 9.54, 49.02], [3.1, 7.3, 48.25], [3.1, 9.55, 46.67], [3.1, 7.3, 45.9], [1.13, 8.42, 45.12], [3.1, 7.3, 43.55], [1.13, 8.42, 42.77], [3.1, 9.54, 42.0], [1.12, 8.43, 40.41], [3.1, 9.55, 39.66], [3.09, 7.31, 38.86], [3.1, 9.56, 37.28], [3.09, 7.32, 36.52], [1.12, 8.43, 35.64], [1.13, 10.65, 52.95], [3.1, 11.77, 52.15], [1.13, 12.89, 51.36], [3.1, 11.79, 49.78], [1.13, 12.91, 49.02], [1.13, 10.67, 48.25], [1.13, 12.91, 46.67], [1.13, 10.67, 45.9], [3.1, 11.79, 45.12], [1.13, 10.67, 43.55], [3.1, 11.79, 42.77], [1.13, 12.91, 42.0], [3.11, 11.8, 40.41], [1.14, 12.92, 39.65], [1.12, 10.67, 38.87], [1.15, 12.91, 37.25], [1.13, 10.64, 36.55], [3.14, 11.8, 35.64], [3.1, 0.55, 52.95], [1.13, 1.67, 52.15], [3.11, 2.8, 51.36], [1.13, 1.69, 49.78], [3.11, 2.81, 49.02], [3.1, 0.57, 48.25], [3.1, 2.81, 46.67], [3.1, 0.57, 45.9], [1.13, 1.69, 45.12], [3.1, 0.57, 43.55], [1.13, 1.69, 42.77], [3.1, 2.81, 42.0], [1.13, 1.71, 40.4], [3.1, 2.83, 39.63], [3.12, 0.58, 38.87], [3.1, 2.84, 37.22], [3.14, 0.59, 36.57], [1.15, 1.66, 35.64], [1.13, 3.91, 52.95], [3.1, 5.04, 52.15], [1.13, 6.16, 51.36], [3.1, 5.05, 49.78], [1.13, 6.18, 49.02], [1.13, 3.93, 48.25], [1.13, 6.18, 46.67], [1.13, 3.93, 45.9], [3.1, 5.06, 45.12], [1.13, 3.94, 43.55], [3.1, 5.06, 42.77], [1.13, 6.18, 42.0], [3.1, 5.07, 40.41], [1.12, 6.19, 39.64], [1.12, 3.95, 38.84], [1.11, 6.21, 37.26], [1.1, 3.98, 36.48], [3.07, 5.11, 35.64]], "largest_force_eV_per_A": 0.034}, "notes_on_the_results": {"warnings": ["The joined cell has rearranged, moving an atom of S in InS by 1.9 Å, and another search could end elsewhere.", "Alone, the slab of InS has rearranged, moving an atom of S by 2.0 Å. Its bare levels are that slab's, and the work is measured against it."]}, "run_times": ["structure search with the learned potential PET-MAD and D3 (132 atoms): 198 s on 16 vCPUs (Intel Xeon).", "r²SCAN+rVV10 potentials and edges of a bulk crystal in our DFT code, 2 runs (3 to 8 atoms): 9 to 10 s each on 16 vCPUs (AMD EPYC, Intel Xeon).", "HSE06 band edges of a bulk crystal in our DFT code, 2 runs (3 to 8 atoms): 6 to 8 s each on 16 vCPUs (AMD EPYC, Intel Xeon).", "r²SCAN+rVV10 relaxation of a slab in our DFT code, 3 runs (60 to 132 atoms): 68 to 2,300 s each on 16 vCPUs (AMD EPYC, Intel Xeon).", "r²SCAN+rVV10 single point of a slab in our DFT code, 3 runs (60 to 132 atoms): 38 to 319 s each on 16 vCPUs (AMD EPYC)."]}